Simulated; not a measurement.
{"material": "Pm-3m AuZn(111) on Cmcm DyCl₃(010)", "family": "metals on semiconductors and insulators", "design": {"substrate": "DyCl3", "film": "AuZn", "fit": 1}, "method": "One abrupt interface between two stoichiometric slabs in vacuum, at 0 K, with the film strained to the substrate. Indices are on the axes of each space group's standard setting. Each crystal was relaxed beforehand in r²SCAN+rVV10 in VASP. The learned potential PET-MAD ranked its faces and endings, and with D3 chose the arrangement, and but for magnetic metals and some other magnets set the film's thinning and inner displacements and each slab's far face, which DFT holds as they are. r²SCAN+rVV10 in our DFT code (PAW, 480 eV, dipole correction) relaxed up to 6 Å on each side of the interface, and the same atoms of each slab alone, for up to three pairs of endings. The values are those of the pair with the highest work of separation less the cost of its two cuts, which is the potential's less what the bare slabs gain in DFT. Band edges are those of the unstrained bulk crystals in HSE06, plus any spin–orbit shift from r²SCAN in VASP, lined up by the atoms' potentials in each slab's middle, and followed to the interface along any field there.", "check_against_measurements": {"summary": "The barriers were compared with published measurements on 249 pairs, whatever face was measured and with a pair's two barriers related by its measured gap, and were 0.45 eV off for electrons and 0.53 for holes (root mean square), with the largest misses on wide gaps. Their differences between two substrates under one metal beat predicting none, though for electrons only narrowly without the gaps of over 5 eV, but those between two metals on one substrate didn't: they were 0.44 eV off against 0.38, though 70% of those measured at 0.2 eV or more had the right sign. The works were compared with those of 62 pairs, mostly from liquid drops on ceramics or glass and then raised by 28% (the median by which the solid metals' calculated surface energies exceed their liquids' measured surface tensions), and were 0.76 J/m² too high on average, most of all on nitrides, SiC and diamond, and their differences were worse than predicting none (1.04 against 0.54 J/m²). The dipole is unchecked. Where two metals' barriers were calculated to differ by 0.65 eV or more, the measured difference was typically a third of that, so a ranking of metals is the calculation's, and may not hold in real contacts. The 25 electron barriers that were calculated at 0.6 eV or less, with 1.5 eV or more for holes, were 0.5 eV too low on average. About a fifth of the library was added after this comparison: most of its magnets, ordered alloys and semimetals, every crystal of over 24 atoms, and those with Pr, Nd or a noble gas. Eleven electron barriers with those metals, seven of them Cr's, were then 0.77 eV off, or 0.43 without Cr on BN, which was 2.2 eV too low. Three more were stopped unfinished.", "properties": {"electron barrier": {"bar": "missed, with an error in a change of substrate of 0.63 eV, against a bar of 0.40 and 1.31 for predicting no change", "least_change_taken_as_resolved": "0.65 eV"}, "hole barrier": {"bar": "missed, with an error in a change of substrate of 0.80 eV, against a bar of 0.40 and 1.71 for predicting no change", "least_change_taken_as_resolved": "0.8 eV"}}, "failed": {"a barrier's change between two metals on one substrate": "an error of 0.44 eV, against a bar of 0.40 and 0.38 for predicting no change", "work of separation": "an error in a change of 1.04 J/m², against a bar of 0.45 and 0.54 for predicting no change"}}, "known_limit": "Against measurements of liquid metals on crystals with a gap, this method's works of separation did worse than predicting no change. They are those of ideal, clean faces, and can be many times the measured ones, above all on diamond, SiC and nitrides. Where our DFT code holds a lanthanide's 4f shell in the core, it uses pslibrary's PAW files with an added f projector. That projector was set by agreement with VASP, so a repeat in VASP isn't wholly independent.", "warnings": ["The 4f electrons of Dy are held in the core, as for a trivalent atom, by pslibrary's PAW files with an added f projector that was set by agreement with VASP.", "Nothing tests how far the two crystals would react in time, or whether this interface could be grown. Other faces, endings or oxygen contents can give very different values."], "substrate": {"formula": "DyCl3", "space_group": "Cmcm", "lattice_lengths_A": [3.777, 11.799, 8.463], "face": "(010)", "cells_in_the_ending": 1, "outer_planes_before_relaxing": "Cl, Cl₂ at 0.7 Å, Dy₂ at 1.9 Å", "on_the_relaxed_bare_face": "each element's outermost atom lies at a depth of 0.0 Å for Cl and 1.8 Å for Dy", "hse06_gap_eV": 4.78, "r2scan_rvv10_gap_without_spin_orbit_coupling_eV": 3.98, "spin_orbit_coupling_included": true, "bare_ionisation_energy_eV": 8.35, "bare_electron_affinity_eV": 3.57}, "film": {"formula": "AuZn", "space_group": "Pm-3m", "lattice_lengths_A": [3.14, 3.14, 3.14], "face": "(111)", "cells_in_the_ending": 1, "outer_planes_before_relaxing": "Au, Zn at 0.9 Å, Au at 1.8 Å, Zn at 2.7 Å", "on_the_relaxed_bare_face": "each element's outermost atom lies at a depth of 0.0 Å for Au and 0.3 Å for Zn", "note": "The lattice lengths are the unstrained crystal's, and the bare levels the strained film's.", "bare_work_function_eV": 4.61}, "fit": "4 cells of AuZn(111) on 2 of DyCl₃(010), with [1-21] along [100], in 63.9 Å² and 120 atoms; the film is strained by −1.8% and −4.7% in the plane and +4.1% along its normal", "values": {"electron_barrier_eV": 0.53, "hole_barrier_eV": 4.26, "work_of_separation_J_per_m2": 0.34, "shortest_distance_across_A": 2.96, "interface_dipole_eV": 0.52}, "standard_errors": {"electron_barrier_eV": 0.07, "hole_barrier_eV": 0.07, "interface_dipole_eV": 0.02, "shortest_distance_across_A": 0.08}, "definitions": {"electron_barrier_eV": "The substrate's conduction edge less the Fermi level.", "hole_barrier_eV": "The Fermi level less the substrate's valence edge.", "work_of_separation_J_per_m2": "The energy to part the interface into two relaxed slabs, with the film still strained.", "shortest_distance_across_A": "The shortest distance between an atom of the substrate and one of the film.", "interface_dipole_eV": "How far joining raises the film's levels against the substrate's, from where a common vacuum level puts them.", "standard_errors": "Rough allowances for tied endings, a field in a slab, charge in r²SCAN's bands or a semimetal's gap on the k-mesh. They aren't statistical, and leave out the method's own error."}, "search": ["the learned potential PET-MAD, with D3's dispersion, relaxed 32 placings of 2 pairs of endings, and has a work of separation of 0.34 J/m² for this one", "DyCl₃ ends, before relaxing and in one cell of its face, in Cl, Cl₂ at 0.7 Å, Dy₂ at 1.9 Å", "AuZn ends, before relaxing and in one cell of its face, in Au, Zn at 0.9 Å, Au at 1.8 Å, Zn at 2.7 Å", "the potential has no spin, and was given Y in place of Dy"], "other_endings": ["in the same DFT with AuZn ending in Zn, Au at 0.9 Å, Zn at 1.8 Å, Au at 2.7 Å, which ranks 0.00 J/m² behind: electron barrier 0.40 eV, hole barrier 4.39 eV, dipole +0.49 eV and work of separation 0.33 J/m², with a bare work function of 4.45 eV for AuZn and Zn–Cl nearest across (its joined cell's furthest atom, of Au, moved 0.71 Å)", "another pair of endings ties with the first, in this ranking or in the potential's alone, so its values could have come first"], "bonding": "shortest distance across 2.96 Å (Au–Cl, the film's atom first); contacts within 1.17 times their covalent radii and 0.7 Å of both atoms' shortest: none", "structure": {"cell_A": [[7.554, 0.0, 0.0], [0.0, 8.463, 0.0], [0.0, 0.0, 50.4]], "symbols": "Cl Cl Cl Dy Dy Cl Cl Cl Cl Cl Cl Dy Dy Cl Cl Cl Cl Cl Cl Dy Dy Cl Cl Cl Cl Cl Cl Dy Dy Cl Cl Cl Cl Cl Cl Dy Dy Cl Cl Cl Cl Cl Cl Dy Dy Cl Cl Cl Cl Cl Cl Dy Dy Cl Cl Cl Cl Cl Cl Dy Dy Cl Cl Cl Zn Au Zn Au Zn Au Zn Au Zn Au Zn Au Zn Au Zn Au Zn Au Zn Au Zn Au Zn Au Zn Au Zn Au Zn Au Zn Au Zn Au Zn Au Zn Au Zn Au Zn Au Zn Au Zn Au Zn Au Zn Au Zn Au Zn Au Zn Au", "substrate_atoms": 64, "positions_from_the_learned_potential_A": [[1.89, 2.12, 7.24], [3.78, 7.88, 7.97], [3.78, 4.81, 7.97], [7.55, 2.12, 9.09], [1.89, 6.35, 9.31], [1.89, 0.56, 10.4], [1.89, 3.67, 10.4], [3.78, 6.35, 11.15], [0.0, 2.12, 13.16], [1.89, 7.9, 13.89], [1.89, 4.8, 13.89], [1.89, 2.12, 15.02], [0.0, 6.35, 15.18], [0.0, 0.56, 16.3], [0.0, 3.67, 16.3], [1.89, 6.35, 17.03], [1.89, 2.12, 19.06], [3.78, 7.9, 19.79], [3.78, 4.8, 19.79], [0.0, 2.12, 20.91], [1.89, 6.35, 21.08], [1.89, 0.56, 22.2], [1.89, 3.67, 22.2], [3.78, 6.35, 22.93], [0.01, 2.14, 24.96], [1.89, 7.93, 25.67], [1.89, 4.81, 25.67], [1.89, 2.14, 26.8], [0.0, 6.37, 26.91], [7.55, 0.58, 28.11], [0.01, 3.69, 28.13], [1.9, 6.39, 28.78], [5.67, 2.12, 7.24], [0.0, 7.88, 7.97], [7.55, 4.81, 7.97], [3.78, 2.12, 9.09], [5.66, 6.35, 9.31], [5.67, 0.56, 10.4], [5.67, 3.67, 10.4], [7.55, 6.35, 11.15], [3.78, 2.12, 13.16], [5.67, 7.9, 13.89], [5.67, 4.8, 13.89], [5.67, 2.12, 15.02], [3.78, 6.35, 15.18], [3.78, 0.56, 16.3], [3.78, 3.67, 16.3], [5.67, 6.35, 17.03], [5.67, 2.12, 19.06], [0.0, 7.9, 19.79], [0.0, 4.8, 19.79], [3.78, 2.12, 20.91], [5.67, 6.35, 21.08], [5.67, 0.56, 22.2], [5.67, 3.67, 22.2], [7.55, 6.35, 22.93], [3.78, 2.14, 24.96], [5.67, 7.93, 25.66], [5.67, 4.8, 25.67], [5.67, 2.15, 26.79], [3.78, 6.37, 26.9], [3.79, 0.59, 28.12], [3.78, 3.7, 28.11], [5.67, 6.36, 28.78], [4.02, 3.33, 43.16], [2.73, 1.21, 42.5], [5.22, 1.21, 41.59], [3.92, 3.33, 40.41], [2.63, 1.21, 39.59], [5.12, 1.21, 38.64], [3.83, 3.33, 37.69], [2.57, 1.21, 36.75], [5.06, 1.22, 35.79], [3.78, 3.32, 34.8], [2.49, 1.2, 34.01], [4.95, 1.25, 32.87], [3.7, 3.32, 31.67], [2.43, 1.18, 31.32], [4.02, 7.56, 43.16], [2.73, 5.44, 42.5], [5.22, 5.44, 41.59], [3.92, 7.56, 40.41], [2.63, 5.44, 39.59], [5.12, 5.44, 38.64], [3.83, 7.56, 37.69], [2.57, 5.44, 36.75], [5.04, 5.43, 35.81], [3.75, 7.55, 34.88], [2.43, 5.43, 34.05], [4.9, 5.39, 32.92], [3.67, 7.55, 32.02], [2.37, 5.45, 31.46], [0.25, 5.45, 43.16], [6.51, 3.33, 42.5], [1.44, 3.33, 41.59], [0.15, 5.44, 40.41], [6.41, 3.33, 39.59], [1.35, 3.33, 38.64], [0.05, 5.44, 37.69], [6.35, 3.33, 36.75], [1.29, 3.31, 35.78], [7.53, 5.45, 34.9], [6.27, 3.34, 34.0], [1.18, 3.27, 32.87], [7.44, 5.43, 32.06], [6.21, 3.34, 31.32], [0.25, 1.22, 43.16], [6.51, 7.56, 42.5], [1.44, 7.56, 41.59], [0.15, 1.21, 40.41], [6.41, 7.56, 39.59], [1.35, 7.56, 38.64], [0.05, 1.21, 37.69], [6.35, 7.56, 36.75], [1.27, 7.58, 35.81], [7.54, 1.22, 34.78], [6.21, 7.55, 34.04], [1.13, 7.59, 32.93], [7.47, 1.2, 31.69], [6.15, 7.53, 31.45]], "relaxed_positions_A": [[1.89, 2.12, 7.24], [3.78, 7.88, 7.97], [3.78, 4.81, 7.97], [7.55, 2.12, 9.09], [1.89, 6.35, 9.31], [1.89, 0.56, 10.4], [1.89, 3.67, 10.4], [3.78, 6.35, 11.15], [0.0, 2.12, 13.16], [1.89, 7.9, 13.89], [1.89, 4.8, 13.89], [1.89, 2.12, 15.02], [0.0, 6.35, 15.18], [0.0, 0.56, 16.3], [0.0, 3.67, 16.3], [1.89, 6.35, 17.03], [1.89, 2.12, 19.06], [3.78, 7.9, 19.79], [3.78, 4.8, 19.79], [0.0, 2.12, 20.91], [1.89, 6.35, 21.08], [1.89, 0.56, 22.2], [1.89, 3.67, 22.2], [3.78, 6.35, 22.93], [0.01, 2.14, 24.93], [1.9, 7.93, 25.65], [1.89, 4.81, 25.65], [1.9, 2.13, 26.79], [0.01, 6.37, 26.92], [7.56, 0.58, 28.06], [0.02, 3.69, 28.08], [1.9, 6.39, 28.77], [5.67, 2.12, 7.24], [0.0, 7.88, 7.97], [7.55, 4.81, 7.97], [3.78, 2.12, 9.09], [5.66, 6.35, 9.31], [5.67, 0.56, 10.4], [5.67, 3.67, 10.4], [7.55, 6.35, 11.15], [3.78, 2.12, 13.16], [5.67, 7.9, 13.89], [5.67, 4.8, 13.89], [5.67, 2.12, 15.02], [3.78, 6.35, 15.18], [3.78, 0.56, 16.3], [3.78, 3.67, 16.3], [5.67, 6.35, 17.03], [5.67, 2.12, 19.06], [0.0, 7.9, 19.79], [0.0, 4.8, 19.79], [3.78, 2.12, 20.91], [5.67, 6.35, 21.08], [5.67, 0.56, 22.2], [5.67, 3.67, 22.2], [7.55, 6.35, 22.93], [3.79, 2.14, 24.93], [5.67, 7.93, 25.64], [5.68, 4.81, 25.65], [5.68, 2.14, 26.78], [3.79, 6.37, 26.92], [3.8, 0.59, 28.09], [3.78, 3.7, 28.06], [5.68, 6.35, 28.77], [4.0, 3.32, 43.28], [2.7, 1.2, 42.62], [5.19, 1.2, 41.7], [3.9, 3.32, 40.53], [2.61, 1.2, 39.71], [5.1, 1.2, 38.76], [3.8, 3.32, 37.81], [2.54, 1.2, 36.87], [5.05, 1.23, 35.81], [3.74, 3.3, 34.81], [2.51, 1.16, 34.03], [4.98, 1.29, 32.88], [3.73, 3.35, 31.42], [2.48, 1.19, 31.33], [4.0, 7.55, 43.28], [2.7, 5.44, 42.62], [5.19, 5.43, 41.7], [3.9, 7.55, 40.53], [2.61, 5.43, 39.71], [5.1, 5.43, 38.76], [3.8, 7.55, 37.81], [2.54, 5.43, 36.87], [4.99, 5.39, 35.83], [3.75, 7.55, 35.04], [2.42, 5.45, 34.12], [4.87, 5.34, 32.91], [3.65, 7.55, 32.13], [2.32, 5.44, 31.54], [0.22, 5.44, 43.28], [6.48, 3.32, 42.62], [1.42, 3.32, 41.7], [0.12, 5.43, 40.53], [6.38, 3.32, 39.71], [1.32, 3.32, 38.76], [0.03, 5.43, 37.81], [6.32, 3.32, 36.87], [1.26, 3.28, 35.81], [7.54, 5.44, 35.06], [6.28, 3.37, 34.04], [1.21, 3.22, 32.88], [7.42, 5.43, 32.18], [6.25, 3.33, 31.34], [0.22, 1.21, 43.28], [6.48, 7.55, 42.62], [1.42, 7.55, 41.7], [0.12, 1.2, 40.53], [6.38, 7.55, 39.71], [1.32, 7.55, 38.76], [0.03, 1.2, 37.81], [6.32, 7.55, 36.87], [1.21, 7.61, 35.82], [7.52, 1.22, 34.75], [6.2, 7.52, 34.12], [1.11, 7.65, 32.91], [7.51, 1.17, 31.39], [6.11, 7.54, 31.52]], "largest_force_eV_per_A": 0.04}, "run_times": ["structure search with the learned potential PET-MAD and D3 (120 atoms): 138 s on 16 vCPUs (Intel Xeon).", "r²SCAN+rVV10 potentials and edges of a bulk crystal in our DFT code (8 atoms): 7 s on 16 vCPUs (AMD EPYC).", "HSE06 band edges of a bulk crystal in our DFT code (8 atoms): 21 s on 16 vCPUs (AMD EPYC).", "r²SCAN+rVV10 relaxation of a slab in our DFT code, 5 runs (56 to 120 atoms): 33 to 255 s each on 16 vCPUs (AMD EPYC, Intel Xeon).", "r²SCAN+rVV10 single point of a slab in our DFT code, 5 runs (56 to 120 atoms): 50 to 351 s each on 16 vCPUs (AMD EPYC, Intel Xeon)."]}